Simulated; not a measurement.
{"material": "Fm-3m NiSi₂(111) on R-3c AlF₃(10-11)", "family": "metals on semiconductors and insulators", "design": {"substrate": "AlF3", "film": "NiSi2", "fit": 1}, "method": "One abrupt interface between two stoichiometric slabs in vacuum, at 0 K, with the film strained to the substrate. Indices are on the axes of each space group's standard setting. Each crystal was relaxed beforehand in r²SCAN+rVV10 in VASP. The learned potential PET-MAD ranked its faces and endings, and with D3 chose the arrangement, and but for magnetic metals and some other magnets set the film's thinning and inner displacements and each slab's far face, which DFT holds as they are. r²SCAN+rVV10 in our DFT code (PAW, 480 eV, dipole correction) relaxed up to 6 Å on each side of the interface, and the same atoms of each slab alone, for up to three pairs of endings. The values are those of the pair with the highest work of separation less the cost of its two cuts, which is the potential's less what the bare slabs gain in DFT. Band edges are those of the unstrained bulk crystals in HSE06, plus any spin–orbit shift from r²SCAN in VASP, lined up by the atoms' potentials in each slab's middle, and followed to the interface along any field there.", "check_against_measurements": {"summary": "The barriers were compared with published measurements on 249 pairs, whatever face was measured and with a pair's two barriers related by its measured gap, and were 0.45 eV off for electrons and 0.53 for holes (root mean square), with the largest misses on wide gaps. Their differences between two substrates under one metal beat predicting none, though for electrons only narrowly without the gaps of over 5 eV, but those between two metals on one substrate didn't: they were 0.44 eV off against 0.38, though 70% of those measured at 0.2 eV or more had the right sign. The works were compared with those of 62 pairs, mostly from liquid drops on ceramics or glass and then raised by 28% (the median by which the solid metals' calculated surface energies exceed their liquids' measured surface tensions), and were 0.76 J/m² too high on average, most of all on nitrides, SiC and diamond, and their differences were worse than predicting none (1.04 against 0.54 J/m²). The dipole is unchecked. Where two metals' barriers were calculated to differ by 0.65 eV or more, the measured difference was typically a third of that, so a ranking of metals is the calculation's, and may not hold in real contacts. The 25 electron barriers that were calculated at 0.6 eV or less, with 1.5 eV or more for holes, were 0.5 eV too low on average. About a fifth of the library was added after this comparison: most of its magnets, ordered alloys and semimetals, every crystal of over 24 atoms, and those with Pr, Nd or a noble gas. Eleven electron barriers with those metals, seven of them Cr's, were then 0.77 eV off, or 0.43 without Cr on BN, which was 2.2 eV too low. Three more were stopped unfinished.", "properties": {"electron barrier": {"bar": "missed, with an error in a change of substrate of 0.63 eV, against a bar of 0.40 and 1.31 for predicting no change", "least_change_taken_as_resolved": "0.65 eV"}, "hole barrier": {"bar": "missed, with an error in a change of substrate of 0.80 eV, against a bar of 0.40 and 1.71 for predicting no change", "least_change_taken_as_resolved": "0.8 eV"}}, "failed": {"a barrier's change between two metals on one substrate": "an error of 0.44 eV, against a bar of 0.40 and 0.38 for predicting no change", "work of separation": "an error in a change of 1.04 J/m², against a bar of 0.45 and 0.54 for predicting no change"}}, "known_limit": "Against measurements of liquid metals on crystals with a gap, this method's works of separation did worse than predicting no change. They are those of ideal, clean faces, and can be many times the measured ones, above all on diamond, SiC and nitrides. Our DFT code often warns that a k-mesh, which is shifted off Γ, lacks the crystal's symmetry. For 107 bulk crystals with that warning, the HSE06 gaps were within 0.1 eV of VASP's. Its effect on the slabs is untested.", "warnings": ["Nothing tests how far the two crystals would react in time, or whether this interface could be grown. Other faces, endings or oxygen contents can give very different values."], "caution": "Some of these results are doubtful; see the notes after them.", "substrate": {"formula": "AlF3", "space_group": "R-3c", "lattice_lengths_A": [4.795, 4.795, 12.48], "face": "(10-11)", "cells_in_the_ending": 2, "outer_planes_before_relaxing": "F, F₂ at 0.4 Å, Al₂ at 1.0 Å, F₂ at 1.6 Å", "on_the_relaxed_bare_face": "each element's outermost atom lies at a depth of 0.0 Å for F and 1.5 Å for Al", "hse06_gap_eV": 10.75, "r2scan_rvv10_gap_without_spin_orbit_coupling_eV": 9.22, "spin_orbit_coupling_included": false, "bare_ionisation_energy_eV": 14.06, "bare_electron_affinity_eV": 3.32}, "film": {"formula": "NiSi2", "space_group": "Fm-3m", "lattice_lengths_A": [5.375, 5.375, 5.375], "face": "(111)", "cells_in_the_ending": 1, "outer_planes_before_relaxing": "Si, Ni at 0.8 Å, Si at 1.6 Å", "on_the_relaxed_bare_face": "each element's outermost atom lies at a depth of 0.0 Å for Si and 0.7 Å for Ni", "note": "The lattice lengths are the unstrained crystal's, and the bare levels the strained film's.", "bare_work_function_eV": 4.55}, "fit": "7 cells of NiSi₂(111) on 4 of AlF₃(10-11), with [12-3] along [1-210], in 84.1 Å² and 244 atoms; the film is strained by +0.7% and −4.6% in the plane and +1.7% along its normal", "values": {"electron_barrier_eV": 3.75, "hole_barrier_eV": 7.0, "work_of_separation_J_per_m2": 0.38, "shortest_distance_across_A": 1.8, "interface_dipole_eV": -2.52}, "standard_errors": {}, "definitions": {"electron_barrier_eV": "The substrate's conduction edge less the Fermi level.", "hole_barrier_eV": "The Fermi level less the substrate's valence edge.", "work_of_separation_J_per_m2": "The energy to part the interface into two relaxed slabs, with the film still strained.", "shortest_distance_across_A": "The shortest distance between an atom of the substrate and one of the film.", "interface_dipole_eV": "How far joining raises the film's levels against the substrate's, from where a common vacuum level puts them."}, "search": ["the learned potential PET-MAD, with D3's dispersion, relaxed 32 placings, and has a work of separation of 0.50 J/m² for this one", "AlF₃(10-11) is made neutral by a partly filled outer plane, and ends, before relaxing and in 2 cells of its face, in F, F₂ at 0.4 Å, Al₂ at 1.0 Å, F₂ at 1.6 Å", "NiSi₂ ends, before relaxing and in one cell of its face, in Si, Ni at 0.8 Å, Si at 1.6 Å"], "other_endings": [], "bonding": "shortest distance across 1.80 Å (Si–F, the film's atom first); contacts within 1.17 times their covalent radii and 0.7 Å of both atoms' shortest: Si–F 3.6 per nm² at 1.80–1.83 Å, Si–Al 2.4 per nm² at 2.54–2.59 Å", "structure": {"cell_A": [[-9.59, 0.0, 0.0], [4.795, -8.768, 0.0], [0.0, 0.0, 46.08]], "symbols": "F F F Al Al F F F F F F Al Al F F F F F F Al Al F F F F F F Al Al F F F F F F Al Al F F F F F F Al Al F F F F F F Al Al F F F F F F Al Al F F F F F F Al Al F F F F F F Al Al F F F F F F Al Al F F F F F F Al Al F F F F F F Al Al F F F F F F Al Al F F F F F F Al Al F F F F F F Al Al F F F F F F Al Al F F F F F F Al Al F F F F F F Al Al F F F F F F Al Al F F F Si Ni Si Si Ni Si Si Ni Si Si Ni Si Si Ni Si Si Ni Si Si Ni Si Si Ni Si Si Ni Si Si Ni Si Si Ni Si Si Ni Si Si Ni Si Si Ni Si Si Ni Si Si Ni Si Si Ni Si Si Ni Si Si Ni Si Si Ni Si Si Ni Si Si Ni Si Si Ni Si Si Ni Si Si Ni Si Si Ni Si Si Ni Si Si Ni Si", "substrate_atoms": 160, "positions_from_the_learned_potential_A": [[4.54, -8.57, 6.67], [0.14, -3.13, 7.95], [-2.34, -3.41, 6.76], [4.35, -7.99, 8.18], [-1.7, -3.61, 8.24], [-5.97, -4.31, 8.76], [-0.98, -5.08, 8.8], [-4.67, -6.45, 8.76], [-1.74, -2.35, 9.4], [1.38, -4.39, 9.66], [-3.34, -4.29, 9.2], [0.01, -5.33, 10.3], [-4.83, -5.07, 9.93], [-1.38, -6.22, 10.82], [-8.62, -1.73, 10.72], [-5.25, -3.81, 11.12], [-0.52, -3.84, 11.15], [-3.79, -5.88, 11.27], [-1.45, -1.5, 11.67], [-2.43, -6.78, 12.13], [0.03, -2.39, 12.13], [-3.35, -3.3, 12.72], [1.44, -3.3, 12.72], [-1.91, -5.36, 13.12], [0.48, -0.97, 13.12], [-3.35, -7.42, 13.52], [-0.96, -3.03, 13.52], [-4.8, -8.32, 14.1], [-2.4, -3.93, 14.1], [0.96, -4.83, 14.69], [-3.84, -4.83, 14.69], [-2.88, -2.51, 15.09], [-5.28, -6.89, 15.09], [-1.44, -4.57, 15.49], [-6.24, -4.57, 15.49], [-0.0, -5.47, 16.07], [-4.8, -5.47, 16.07], [-0.96, -1.99, 16.66], [-3.35, -6.37, 16.66], [0.48, -4.05, 17.06], [-4.31, -4.05, 17.06], [-0.96, -6.11, 17.46], [-5.75, -6.11, 17.46], [-2.4, -7.01, 18.04], [-0.0, -2.62, 18.04], [-3.84, -7.91, 18.63], [-1.44, -3.52, 18.63], [-0.48, -1.2, 19.03], [-2.88, -5.58, 19.03], [0.96, -3.26, 19.43], [-3.84, -3.26, 19.43], [-4.8, -8.54, 20.01], [-2.4, -4.16, 20.01], [-5.75, -5.06, 20.6], [-0.96, -5.06, 20.6], [-4.31, -7.12, 21.0], [-1.91, -2.74, 21.0], [1.44, -4.77, 21.43], [-3.36, -4.78, 21.41], [0.0, -5.69, 21.98], [-4.8, -5.69, 21.97], [-1.45, -6.59, 22.53], [0.94, -2.21, 22.66], [-5.28, -4.26, 23.0], [-0.56, -4.28, 23.0], [-3.84, -6.31, 23.37], [-1.48, -1.94, 23.42], [-2.4, -7.23, 23.9], [-0.09, -2.86, 24.0], [-3.33, -3.65, 24.56], [1.32, -3.88, 24.49], [-1.88, -5.85, 24.94], [0.49, -1.5, 25.1], [-3.35, -7.82, 25.31], [-1.06, -3.52, 25.47], [2.4, -4.51, 25.69], [-2.55, -4.54, 25.9], [-1.29, -0.99, 26.79], [-4.1, -5.14, 26.31], [-5.5, -7.22, 26.86], [2.14, -4.18, 6.67], [2.53, -7.51, 7.95], [0.05, -7.8, 6.76], [1.95, -3.61, 8.18], [0.7, -8.0, 8.24], [-3.57, -8.7, 8.76], [-3.38, -0.69, 8.8], [-7.07, -2.06, 8.76], [0.66, -6.74, 9.4], [-1.02, -0.01, 9.66], [-0.94, -8.67, 9.2], [-2.39, -0.95, 10.3], [-7.22, -0.69, 9.93], [-3.78, -1.84, 10.82], [-6.23, -6.11, 10.72], [-2.86, -8.2, 11.12], [1.88, -8.23, 11.15], [-6.19, -1.5, 11.27], [0.95, -5.88, 11.67], [-4.83, -2.39, 12.13], [2.43, -6.78, 12.13], [-0.96, -7.68, 12.72], [3.84, -7.68, 12.72], [-4.31, -0.97, 13.12], [2.88, -5.36, 13.12], [-5.75, -3.03, 13.52], [1.44, -7.42, 13.52], [-7.19, -3.93, 14.1], [-0.0, -8.32, 14.1], [-1.44, -0.45, 14.69], [-6.24, -0.45, 14.69], [-0.48, -6.89, 15.09], [-7.68, -2.51, 15.09], [-3.84, -0.19, 15.49], [-8.63, -0.19, 15.49], [-2.4, -1.09, 16.07], [-7.19, -1.09, 16.07], [1.44, -6.37, 16.66], [-5.75, -1.99, 16.66], [2.88, -8.43, 17.06], [-1.91, -8.43, 17.06], [-3.35, -1.72, 17.46], [-8.15, -1.72, 17.46], [-4.8, -2.62, 18.04], [2.4, -7.01, 18.04], [-6.24, -3.52, 18.63], [0.96, -7.91, 18.63], [1.91, -5.58, 19.03], [-5.28, -1.2, 19.03], [3.35, -7.64, 19.43], [-1.44, -7.64, 19.43], [-7.19, -4.16, 20.01], [-0.0, -8.54, 20.01], [-8.15, -0.68, 20.6], [-3.35, -0.68, 20.6], [-6.71, -2.74, 21.0], [0.48, -7.12, 21.0], [-0.94, -0.42, 21.42], [-5.76, -0.41, 21.42], [-2.4, -1.32, 21.97], [-7.21, -1.32, 21.98], [-3.86, -2.19, 22.58], [3.38, -6.68, 22.51], [-2.9, -8.67, 22.98], [1.9, -8.68, 22.97], [-6.24, -1.92, 23.4], [0.98, -6.33, 23.37], [-4.8, -2.82, 23.96], [2.44, -7.28, 23.91], [-0.9, -8.02, 24.51], [3.83, -8.24, 24.62], [-4.23, -1.44, 25.04], [3.08, -5.81, 24.73], [-5.85, -3.44, 25.37], [1.47, -7.88, 25.32], [-4.68, -8.75, 26.01], [-0.03, -8.74, 25.87], [1.75, -5.7, 26.7], [-6.23, -0.8, 26.36], [1.56, -3.36, 26.89], [-3.5, -1.14, 39.41], [2.64, -8.22, 38.62], [0.55, -7.78, 37.86], [2.65, -8.23, 36.33], [0.57, -7.79, 35.49], [-3.57, -1.08, 34.7], [0.57, -7.79, 33.17], [-3.59, -1.09, 32.38], [2.56, -8.16, 31.61], [-3.65, -1.06, 29.97], [2.54, -8.18, 29.38], [0.48, -7.81, 28.3], [-1.44, -7.41, 39.41], [-0.1, -5.71, 38.62], [-2.19, -5.27, 37.86], [-0.09, -5.72, 36.33], [-2.17, -5.28, 35.49], [-1.52, -7.35, 34.7], [-2.17, -5.3, 33.17], [-1.5, -7.35, 32.38], [-0.16, -5.67, 31.54], [-1.47, -7.36, 29.91], [-0.11, -5.65, 29.27], [-2.16, -5.18, 28.34], [-6.92, -2.4, 39.41], [-5.58, -0.7, 38.62], [-7.67, -0.26, 37.86], [-5.57, -0.71, 36.33], [-7.65, -0.27, 35.49], [-7.0, -2.34, 34.7], [-7.64, -0.28, 33.17], [-6.99, -2.36, 32.39], [-5.68, -0.64, 31.55], [-7.0, -2.39, 30.03], [-5.77, -0.7, 29.28], [-7.94, -0.21, 28.28], [-4.18, -4.9, 39.41], [-2.84, -3.21, 38.62], [-4.93, -2.77, 37.86], [-2.83, -3.22, 36.33], [-4.91, -2.78, 35.49], [-4.26, -4.84, 34.7], [-4.91, -2.78, 33.17], [-4.24, -4.83, 32.37], [-2.91, -3.13, 31.52], [-4.17, -4.81, 29.96], [-2.89, -3.07, 29.2], [-5.01, -2.74, 28.5], [4.72, -8.66, 39.41], [-3.52, -6.96, 38.62], [-5.61, -6.52, 37.86], [-3.52, -6.97, 36.33], [-5.6, -6.53, 35.49], [4.65, -8.6, 34.7], [-5.59, -6.52, 33.17], [4.66, -8.59, 32.41], [-3.58, -6.9, 31.58], [4.68, -8.58, 30.04], [-3.56, -6.88, 29.34], [-5.63, -6.6, 28.49], [-0.76, -3.65, 39.41], [0.59, -1.95, 38.62], [-1.5, -1.51, 37.86], [0.59, -1.96, 36.33], [-1.49, -1.52, 35.49], [-0.83, -3.59, 34.7], [-1.5, -1.53, 33.17], [-0.85, -3.61, 32.39], [0.51, -1.91, 31.63], [-0.86, -3.64, 30.0], [0.48, -1.93, 29.4], [-1.52, -1.39, 28.51], [1.98, -6.15, 39.41], [-6.26, -4.46, 38.62], [1.24, -4.02, 37.86], [-6.26, -4.47, 36.33], [1.25, -4.03, 35.49], [1.91, -6.1, 34.7], [1.25, -4.04, 33.17], [1.91, -6.09, 32.41], [-6.33, -4.43, 31.54], [1.93, -6.13, 30.02], [-6.29, -4.48, 29.27], [1.23, -3.91, 28.54]], "relaxed_positions_A": [[4.54, -8.57, 6.67], [0.14, -3.13, 7.95], [-2.34, -3.41, 6.76], [4.35, -7.99, 8.18], [-1.7, -3.61, 8.24], [-5.97, -4.31, 8.76], [-0.98, -5.08, 8.8], [-4.67, -6.45, 8.76], [-1.74, -2.35, 9.4], [1.38, -4.39, 9.66], [-3.34, -4.29, 9.2], [0.01, -5.33, 10.3], [-4.83, -5.07, 9.93], [-1.38, -6.22, 10.82], [-8.62, -1.73, 10.72], [-5.25, -3.81, 11.12], [-0.52, -3.84, 11.15], [-3.79, -5.88, 11.27], [-1.45, -1.5, 11.67], [-2.43, -6.78, 12.13], [0.03, -2.39, 12.13], [-3.35, -3.3, 12.72], [1.44, -3.3, 12.72], [-1.91, -5.36, 13.12], [0.48, -0.97, 13.12], [-3.35, -7.42, 13.52], [-0.96, -3.03, 13.52], [-4.8, -8.32, 14.1], [-2.4, -3.93, 14.1], [0.96, -4.83, 14.69], [-3.84, -4.83, 14.69], [-2.88, -2.51, 15.09], [-5.28, -6.89, 15.09], [-1.44, -4.57, 15.49], [-6.24, -4.57, 15.49], [0.0, -5.47, 16.07], [-4.8, -5.47, 16.07], [-0.96, -1.99, 16.66], [-3.35, -6.37, 16.66], [0.48, -4.05, 17.06], [-4.31, -4.05, 17.06], [-0.96, -6.11, 17.46], [-5.75, -6.11, 17.46], [-2.4, -7.01, 18.04], [0.0, -2.62, 18.04], [-3.84, -7.91, 18.63], [-1.44, -3.52, 18.63], [-0.48, -1.2, 19.03], [-2.88, -5.58, 19.03], [0.96, -3.26, 19.43], [-3.84, -3.26, 19.43], [-4.8, -8.54, 20.01], [-2.4, -4.16, 20.01], [-5.75, -5.06, 20.6], [-0.96, -5.06, 20.6], [-4.31, -7.12, 21.0], [-1.91, -2.74, 21.0], [1.43, -4.78, 21.4], [-3.36, -4.79, 21.39], [-0.0, -5.69, 21.99], [-4.8, -5.69, 21.99], [-1.46, -6.59, 22.54], [0.93, -2.19, 22.63], [-5.26, -4.26, 23.0], [-0.54, -4.26, 22.98], [-3.83, -6.33, 23.37], [-1.46, -1.93, 23.41], [-2.38, -7.23, 23.93], [-0.07, -2.86, 24.02], [-3.29, -3.63, 24.58], [1.37, -3.83, 24.44], [-1.88, -5.84, 24.93], [0.5, -1.48, 25.07], [-3.35, -7.85, 25.33], [-1.03, -3.54, 25.45], [2.38, -4.49, 25.7], [-2.54, -4.55, 25.93], [-1.3, -0.97, 26.7], [-4.1, -5.18, 26.23], [-5.48, -7.26, 26.78], [2.14, -4.18, 6.67], [2.53, -7.51, 7.95], [0.05, -7.8, 6.76], [1.95, -3.61, 8.18], [0.7, -8.0, 8.24], [-3.57, -8.7, 8.76], [-3.38, -0.69, 8.8], [-7.07, -2.06, 8.76], [0.66, -6.74, 9.4], [-1.02, -0.01, 9.66], [-0.94, -8.67, 9.2], [-2.39, -0.95, 10.3], [-7.22, -0.69, 9.93], [-3.78, -1.84, 10.82], [-6.23, -6.11, 10.72], [-2.86, -8.2, 11.12], [1.88, -8.23, 11.15], [-6.19, -1.5, 11.27], [0.95, -5.88, 11.67], [-4.83, -2.39, 12.13], [2.43, -6.78, 12.13], [-0.96, -7.68, 12.72], [3.84, -7.68, 12.72], [-4.31, -0.97, 13.12], [2.88, -5.36, 13.12], [-5.75, -3.03, 13.52], [1.44, -7.42, 13.52], [-7.19, -3.93, 14.1], [0.0, -8.32, 14.1], [-1.44, -0.45, 14.69], [-6.24, -0.45, 14.69], [-0.48, -6.89, 15.09], [-7.68, -2.51, 15.09], [-3.84, -0.19, 15.49], [-8.63, -0.19, 15.49], [-2.4, -1.09, 16.07], [-7.19, -1.09, 16.07], [1.44, -6.37, 16.66], [-5.75, -1.99, 16.66], [2.88, -8.43, 17.06], [-1.91, -8.43, 17.06], [-3.35, -1.72, 17.46], [-8.15, -1.72, 17.46], [-4.8, -2.62, 18.04], [2.4, -7.01, 18.04], [-6.24, -3.52, 18.63], [0.96, -7.91, 18.63], [1.91, -5.58, 19.03], [-5.28, -1.2, 19.03], [3.35, -7.64, 19.43], [-1.44, -7.64, 19.43], [-7.19, -4.16, 20.01], [0.0, -8.54, 20.01], [-8.15, -0.68, 20.6], [-3.35, -0.68, 20.6], [-6.71, -2.74, 21.0], [0.48, -7.12, 21.0], [-0.95, -0.43, 21.39], [-5.76, -0.41, 21.39], [-2.4, -1.32, 21.98], [-7.2, -1.32, 22.0], [-3.85, -2.19, 22.59], [3.36, -6.65, 22.5], [-2.88, -8.66, 22.99], [1.9, -8.66, 22.94], [-6.22, -1.93, 23.39], [0.98, -6.31, 23.37], [-4.78, -2.82, 24.0], [2.43, -7.27, 23.92], [-0.87, -8.0, 24.5], [3.85, -8.23, 24.54], [-4.24, -1.43, 25.03], [3.08, -5.81, 24.75], [-5.84, -3.45, 25.36], [1.49, -7.92, 25.3], [-4.75, -8.73, 25.95], [-0.05, -8.73, 25.92], [1.48, -5.65, 26.53], [-6.28, -0.8, 26.28], [1.62, -3.3, 26.85], [-3.44, -1.18, 39.43], [2.7, -8.25, 38.63], [0.61, -7.81, 37.87], [2.7, -8.26, 36.34], [0.62, -7.82, 35.51], [-3.52, -1.12, 34.71], [0.59, -7.8, 33.19], [-3.57, -1.11, 32.41], [2.57, -8.18, 31.57], [-3.63, -1.05, 30.01], [2.53, -8.16, 29.34], [0.46, -7.8, 28.28], [-1.39, -7.44, 39.43], [-0.04, -5.75, 38.63], [-2.13, -5.31, 37.87], [-0.04, -5.76, 36.34], [-2.12, -5.32, 35.51], [-1.46, -7.38, 34.71], [-2.15, -5.31, 33.18], [-1.49, -7.37, 32.37], [-0.15, -5.68, 31.53], [-1.48, -7.37, 29.92], [-0.14, -5.65, 29.28], [-2.18, -5.17, 28.37], [-6.87, -2.43, 39.43], [-5.52, -0.74, 38.63], [-7.61, -0.3, 37.87], [-5.52, -0.75, 36.34], [-7.6, -0.31, 35.51], [-6.94, -2.37, 34.71], [-7.62, -0.3, 33.17], [-6.99, -2.39, 32.4], [-5.66, -0.68, 31.56], [-7.03, -2.39, 30.01], [-5.75, -0.7, 29.32], [-7.85, -0.23, 28.39], [-4.13, -4.94, 39.43], [-2.78, -3.24, 38.63], [-4.87, -2.8, 37.87], [-2.78, -3.25, 36.34], [-4.86, -2.81, 35.51], [-4.2, -4.88, 34.71], [-4.89, -2.8, 33.18], [-4.23, -4.85, 32.37], [-2.9, -3.15, 31.51], [-4.2, -4.81, 29.95], [-2.91, -3.07, 29.21], [-5.02, -2.73, 28.51], [4.78, -8.69, 39.43], [-3.47, -7.0, 38.63], [-5.55, -6.56, 37.87], [-3.46, -7.01, 36.34], [-5.54, -6.57, 35.51], [4.7, -8.64, 34.71], [-5.56, -6.54, 33.18], [4.67, -8.61, 32.41], [-3.57, -6.92, 31.54], [4.65, -8.58, 30.03], [-3.58, -6.88, 29.29], [-5.67, -6.58, 28.44], [-0.7, -3.68, 39.43], [0.64, -1.99, 38.63], [-1.44, -1.55, 37.87], [0.65, -2.0, 36.34], [-1.43, -1.56, 35.51], [-0.78, -3.63, 34.71], [-1.47, -1.55, 33.19], [-0.84, -3.62, 32.4], [0.51, -1.93, 31.59], [-0.86, -3.63, 30.01], [0.45, -1.91, 29.36], [-1.56, -1.37, 28.47], [2.04, -6.19, 39.43], [-6.21, -4.49, 38.63], [1.3, -4.05, 37.87], [-6.2, -4.5, 36.34], [1.31, -4.06, 35.51], [1.96, -6.13, 34.71], [1.26, -4.06, 33.19], [1.93, -6.11, 32.43], [-6.32, -4.46, 31.52], [1.9, -6.12, 30.02], [-6.32, -4.47, 29.24], [1.21, -3.92, 28.49]], "largest_force_eV_per_A": 0.099}, "notes_on_the_results": {"warnings": ["AlF₃'s bare levels, and so the dipole, are those of its partly filled plane, and may be far from a real surface's. So may the line-up, where the crystals hardly bond.", "Alone, the slab of AlF₃ has rearranged, moving an atom of F by 1.7 Å. Its bare levels are that slab's, and the work is measured against it."]}, "run_times": ["structure search with the learned potential PET-MAD and D3 (244 atoms): 1,186 s on 16 vCPUs (AMD EPYC).", "r²SCAN+rVV10 potentials and edges of a bulk crystal in our DFT code (8 atoms): 9 s on 16 vCPUs (AMD EPYC).", "HSE06 band edges of a bulk crystal in our DFT code (8 atoms): 10 s on 16 vCPUs (Intel Xeon).", "r²SCAN+rVV10 relaxation of a slab in our DFT code, 3 runs (84 to 244 atoms): 80 to 791 s each on 16 vCPUs (AMD EPYC, Intel Xeon).", "r²SCAN+rVV10 single point of a slab in our DFT code (244 atoms): 228 s on 60 vCPUs (AMD EPYC).", "r²SCAN+rVV10 single point of a slab in our DFT code, 2 runs (84 to 160 atoms): 69 to 192 s each on 16 vCPUs (Intel Xeon)."]}